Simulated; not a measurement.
{"formula": "Na2In2S3", "space_group": "C2/m", "property": "orbital make-up of the electronic states", "method": {"name": "r²SCAN, with Löwdin's projections of the states", "program": "our DFT code", "known_error": "In our tests on 61 crystals, our DFT code and VASP agreed within 0.05 eV on a centre and 1 point on a share nine times in ten, but another choice of orbitals often changes a share by 10 to 60% of itself, and typically moves a centre by 0.1 eV, or by 0.3 for an early metal's d and 0.7 for a metal's p."}, "notes": ["Our DFT code projects the states on free atoms' orbitals, made orthogonal by Löwdin's method, and our own script averages over energy, so counts and shares are approximate.", "A shell's centre is the mean energy of the middle 80% of its filled states, over all its element's atoms, and its marks are the means around their 10% and 90% points. Its count includes its share of the bonds, so a formally empty shell has one too.", "Energies are from the valence-band top, and states are counted down to −17 eV. A shell may have gaps between its marks, so its centre is a mean and needn't be a level. Weight in a distant band can pull a mark far out, and the centre too.", "The shares of the highest filled and the lowest empty state are means over any states that are degenerate with them. Those within 0.3 eV can differ, since a flatter band nearby can outweigh that state.", "The rest of the states lies in shells that aren't named, such as most elements' outer s, or in no orbital, as between the atoms. At the lowest empty state it is so large that the named shells are a poor description. Most metals' empty p shells aren't projected on, so their neighbours' counts and shares take in part of that weight.", "These states are calculated without spin–orbit coupling, which would split In 5p.", "The remaining notes are on the crystal's structure and ground state.", "The gap in r²SCAN is typically 20 to 30% too narrow, by our tests."], "structure": {"cell": {"a": 6.873, "b": 11.878, "c": 8.761, "beta": 104.66}, "sites": [["Na", "2a", 0, 0, 0], ["Na", "2d", 0, 0.5, 0.5], ["Na", "4g", 0, 0.3397, 0], ["In", "8j", 0.0545, 0.1683, 0.6618], ["S", "4i", 0.2625, 0, 0.7792], ["S", "8j", 0.2357, 0.1669, 0.212]], "relaxed_in": "r²SCAN", "starting_structure": "a guess, made by putting other elements into another crystal's structure, and relaxing or resizing it with learned potentials"}, "values": {"filled_shells": {"In 5s": {"electrons_per_atom": 1.0, "centre_eV": -5.61, "lower_mark_eV": -11.2, "upper_mark_eV": -1.9}, "In 5p": {"electrons_per_atom": 1.7, "centre_eV": null, "lower_mark_eV": null, "upper_mark_eV": -1.0}, "S 3p": {"electrons_per_atom": 4.9, "centre_eV": -2.27, "lower_mark_eV": -4.6, "upper_mark_eV": -1.0}}, "shares_within_0.3_eV_of_the_valence_band_top_percent": {"S 3p": 70, "In 5p": 16, "In 5s": 10, "the rest": 4}, "shares_within_0.3_eV_of_the_conduction_band_bottom_percent": {"In 5s": 37, "S 3p": 23, "In 5p": 5, "the rest": 35}, "shares_of_the_highest_filled_state_percent": {"S 3p": 73, "In 5p": 13, "In 5s": 11, "the rest": 3}, "shares_of_the_lowest_empty_state_percent": {"In 5s": 37, "S 3p": 19, "In 5p": 4, "the rest": 41}}, "ground_state": {"method": "r²SCAN", "program": "our DFT code", "energy_above_hull_meV_per_atom": 0, "magnetic_order": "none"}, "notes_on_the_results": {"notes": ["Part of In 5p lies far down, among the s bands, which pull its lower mark down to −12.1 eV, and can pull its centre too, which comes out at −4.38 eV, so neither is given as a value."]}, "run_times": {"this_property": ["Our DFT code, r²SCAN single point with density of states (14 atoms, 75 k-points, 700-point k-mesh for the density of states): 24 s on 16 vCPUs (AMD EPYC)."]}}